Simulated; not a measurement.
{"formula": "Hf6ZnSe2", "space_group": "P-62m", "property": "Bader charges", "method": {"name": "r²SCAN, with Bader's analysis of the density", "program": "our DFT code", "known_error": "In our tests on over 100 crystals, our DFT code's and VASP's mean charges of an element differed by 0.01 e in the median, and by about 0.3 e at most, in perchlorates, where our DFT code's match a calculation with all the electrons."}, "notes": ["Sites are numbered by element in the order of the structure's list, and are given only where an element's atoms differ by 0.05 e or more.", "A Bader charge is not an oxidation state: in a salt it's usually smaller, and in an alloy it also counts how the atoms share the space.", "Our own script averages the atoms' charges, and gives any maximum of the density on a bond between two like atoms of a non-metal or metalloid to those atoms.", "Electrons between the atoms, as in an electride, count as an atom's unless the density has a maximum there.", "The values leave out spin–orbit coupling."], "values": {"mean_charges_e": {"Hf": 0.8, "Zn": -1.46, "Se": -1.66}, "charges_of_unlike_sites_e": {"Hf1": 0.72, "Hf2": 0.87}, "mean_basin_volumes_Å3": {"Hf": 17.9, "Zn": 18.0, "Se": 23.5}}, "structure": {"cell": {"a": 7.258, "c": 3.782}, "sites": [["Hf", "3f", 0.412, 0, 0], ["Hf", "3g", 0.7504, 0, 0.5], ["Zn", "1a", 0, 0, 0], ["Se", "2d", "1/3", "2/3", 0.5]], "relaxed_in": "r²SCAN", "starting_structure": "a guess, made by putting other elements into a known structure and scaling its cell"}, "ground_state": {"method": "r²SCAN", "program": "our DFT code", "energy_above_hull_meV_per_atom": 120, "magnetic_order": "none"}, "run_times": {"this_property": ["Our DFT code, r²SCAN single point with Bader charges (9 atoms, 637 k-points): 1.7 min on 4 vCPUs (Intel Xeon)."]}}